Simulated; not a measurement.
{"subject": "Segregation of Th to the Σ11 (113)[1-10] symmetric tilt boundary of Ir (fcc)", "series": ["Guests at the Σ11 (113)[1-10] symmetric tilt boundary of Ir (fcc), in which the guest changes", "Th at the grain boundaries of Ir (fcc), in which the boundary changes", "Th at the Σ11 (113)[1-10] symmetric tilt boundary of fcc metals, in which the host changes"], "method": "Plane-wave PAW r²SCAN, at a cutoff of 570 eV, with no spin–orbit coupling, zero-point energy or entropy. The periodic cell has 154 sites and one guest for every 0.86 nm² of the boundary, 9.0 Å from its images. Its size is fixed, and its second boundary, whose atoms are held, is 12.9 Å away. The learned potential PET-MAD proposed forms at the boundary from 19 starts. r²SCAN relaxed 4 of those forms, mostly the likeliest to be lowest. The perfect crystal, in a cell of 108 sites, was searched likewise. The starts had the guest both on sites and in holes, and an atom that it replaces goes to the perfect crystal. A guest beside a vacancy wasn't tried, and a large one may lie lower there. Relaxations ran to 0.015 eV/Å, looser than the program's default, on 4 k-points with a Gaussian smearing of 0.25 eV. Each energy is a single point on 28 k-points, at a smearing of 0.15 eV, with a search for lower electronic states, extrapolated to no smearing. In those the program solves a few k-points and interpolates to the rest, which isn't its default, and the search's trials take a coarser mesh. The other cells' meshes are about as dense. The other methods are such single points on r²SCAN's lowest structures, scaled to their own volume of Ir: PBEsol (330 eV, lengths × 0.9959) and RPBE (330 eV, lengths × 1.011). Neighbours are an element's atoms up to 1.25 times as far as its nearest. A segregation energy is a form's energy less that of the guest's lowest form in the perfect crystal, so a negative one means that the boundary binds it. Whether the guest would dissolve or precipitate isn't tested.", "known_errors": "In our tests on 14 cases in metals, twice the area moved the lowest segregation energy by 0.04 eV on average (6% of the mean size, and at most 0.20 eV), and the change in the work of separation by 0.05 eV on average (5% of the mean size, and at most 0.39 eV). Harder searches on other potentials found a form over 0.05 eV lower, in the bulk or at the boundary, in none of 40 random cases, and on the faces in 1 of 40.", "lab_check": "This sort missed its lab check, of segregation energies in metals. Differences between guests' enthalpies in one metal were off by 0.43 eV, or 139% of their measured size. The median of three of our higher-energy boundaries stood for a polycrystal. Ours is the lowest site's energy at 0 K, while a measurement is made hot, and averages over many sites.", "clean_boundary": {"method": "r²SCAN", "crystal": "fcc", "sigma": 11, "disorientation_deg": 50.48, "energy_J_m2": 0.605, "excess_volume_A": 0.13, "work_of_separation_J_m2": 5.66, "roomiest_hole_radius_A": 2.08, "roomiest_hole_radius_in_the_bulk_A": 1.92, "repeat_in_coincidence_cells": 1, "found_by": "A search of 2,755 trials on interatomic potentials, ranked by the learned PET-MAD, varied the grains' slide, the boundary's number of atoms and its repeat, at the crystal's composition. r²SCAN relaxed the lowest candidates, and this is the lowest of those that ended soundly, or the simplest that ties with it."}, "in_the_perfect_crystal": [{"form": "in place of Ir", "r²SCAN": {"site_without_the_guest": {"neighbours": "12 Ir at a mean 2.72 Å", "Voronoi_volume_A3": 14.2}, "guest_to_neighbours_A": {"Ir": [2.81, 2.81, 2.81, 2.81, 2.81, 2.81, 2.81, 2.81, 2.81, 2.81, 2.81, 2.81]}, "guest_Voronoi_volume_A3": 15.7, "largest_move_of_the_host_A": 0.09, "guest_Bader_charge_e": 1.69}}], "at_the_boundary": [{"form": "in place of Ir, on the plane (the roomiest site)", "such_places_per_nm2": 8.16, "r²SCAN": {"site_without_the_guest": {"neighbours": "12 Ir at a mean 2.75 Å", "Voronoi_volume_A3": 15.0}, "guest_to_neighbours_A": {"Ir": [2.79, 2.79, 2.84, 2.84, 2.84, 2.84, 2.84, 2.85, 2.94, 2.94, 2.94, 2.94]}, "guest_Voronoi_volume_A3": 16.8, "largest_move_of_the_host_A": 0.14, "guest_Bader_charge_e": 1.75, "segregation_energy_eV": -1.18}}, {"form": "in place of Ir, 1.3 Å from the plane", "such_places_per_nm2": 16.32, "r²SCAN": {"site_without_the_guest": {"neighbours": "11 Ir at a mean 2.70 Å", "Voronoi_volume_A3": 14.6}, "guest_to_neighbours_A": {"Ir": [2.61, 2.82, 2.82, 2.83, 2.83, 2.85, 2.85, 2.86, 2.86, 2.89, 2.89]}, "guest_Voronoi_volume_A3": 16.7, "largest_move_of_the_host_A": 0.22, "guest_Bader_charge_e": 1.71, "segregation_energy_eV": -0.91}}, {"form": "in place of Ir, 2.3 Å from the plane", "such_places_per_nm2": 16.32, "r²SCAN": {"site_without_the_guest": {"neighbours": "12 Ir at a mean 2.72 Å", "Voronoi_volume_A3": 14.3}, "guest_to_neighbours_A": {"Ir": [2.76, 2.77, 2.77, 2.82, 2.82, 2.82, 2.83, 2.84, 2.84, 2.86, 2.89, 2.9]}, "guest_Voronoi_volume_A3": 16.0, "largest_move_of_the_host_A": 0.16, "guest_Bader_charge_e": 1.68, "segregation_energy_eV": -0.33}}, {"form": "in place of Ir, 3.6 Å from the plane (the tightest site)", "such_places_per_nm2": 16.32, "r²SCAN": {"site_without_the_guest": {"neighbours": "12 Ir at a mean 2.71 Å", "Voronoi_volume_A3": 14.1}, "guest_to_neighbours_A": {"Ir": [2.79, 2.79, 2.81, 2.81, 2.81, 2.82, 2.82, 2.82, 2.82, 2.83, 2.83, 2.84]}, "guest_Voronoi_volume_A3": 15.8, "largest_move_of_the_host_A": 0.16, "guest_Bader_charge_e": 1.68, "segregation_energy_eV": -0.03}}], "lowest_form": {"segregation_energy_eV": {"r²SCAN": -1.18, "PBEsol": -1.17, "RPBE": -1.09}, "agreement": "The methods agree on the sign. In r²SCAN, PBEsol and RPBE the boundary binds the guest. They span 0.09 eV, or 8% of the largest."}, "cohesion": {"method": "The cell is parted at the weakest cut that was found for the clean boundary (others may be as weak) by 13 Å of vacuum, with a dipole correction, and relaxed. The change in the work of separation is the guest's energy on the faces less that in its lowest form at the boundary (Rice and Wang's measure), so a positive one strengthens it and a negative one embrittles it. This is ideal brittle parting, with no plasticity, and it matters only as far as the guest gathers there. r²SCAN relaxed 3 of the potential's forms on the faces.", "lab_check": "This sort passed its lab check, of the sign of a guest's effect on cohesion in metals. Most of those measurements are loose, and the size of the change is unchecked.", "with_the_guest_in_its_lowest_form_on_or_just_under_either_face": {"form": "in place of Ir, 0.6 Å beyond the outermost plane of a face", "r²SCAN": {"site_without_the_guest": {"neighbours": "7 Ir at a mean 2.64 Å"}, "guest_off_that_site_A": 0.68, "guest_to_neighbours_A": {"Ir": [2.82, 2.87, 2.87, 3.07, 3.07, 3.07, 3.07]}, "largest_move_of_the_host_A": 0.08, "guest_Bader_charge_e": 1.84, "change_in_work_function_eV": -1.03, "segregation_energy_eV": -4.95}, "change_in_work_of_separation_eV_per_guest": {"r²SCAN": -3.77, "PBEsol": -3.71, "RPBE": -3.19}, "at_this_coverage": {"r²SCAN": {"J_m2": -0.7, "percent_of_the_clean_work": -12.4}}, "agreement": "The methods agree on the sign. In r²SCAN, PBEsol and RPBE it lowers the work of separation of the boundary. They span 0.58 eV, or 15% of the largest."}, "with_the_guest_left_where_that_cut_finds_it": "the same form"}, "structure": {"about": "The lowest form at the boundary, relaxed in r²SCAN, in Å, from the guest outwards. The boundary is normal to z.", "cell": [[9.516, -4.509, 0.0], [0.0, 9.017, 0.0], [0.0, 0.0, 25.764]], "atoms": "Th 0.00 0.00 0.00; Ir 0.00 -2.44 -1.34; Ir 0.00 -2.45 1.34; Ir 1.40 -0.27 -2.46; Ir -1.40 -0.27 2.45; Ir 1.40 -0.27 2.46; Ir -1.40 -0.27 -2.46; Ir -2.84 0.20 0.00; Ir 2.84 0.20 0.00; Ir -1.38 2.23 1.31; Ir 1.38 2.24 1.31; Ir 1.38 2.24 -1.31; Ir -1.38 2.24 -1.31; Ir 2.70 -2.28 -1.30; Ir -2.70 -2.29 1.30; Ir 2.70 -2.29 1.30; Ir -2.70 -2.28 -1.30; Ir 0.00 1.77 3.56; Ir 0.00 1.77 -3.56; Ir 1.37 -4.36 0.00; Ir 1.36 -2.73 3.59; Ir -1.37 -2.73 3.59; Ir -1.37 -2.73 -3.59; Ir 1.37 -2.73 -3.59; Ir 4.08 -0.25 -2.37; Ir 4.08 -0.26 2.37; Ir -4.08 -0.26 2.36; Ir -4.08 -0.25 -2.37; Ir 0.00 -0.68 4.73; Ir 0.00 -0.68 -4.73; Ir 0.00 4.17 2.42; Ir -4.09 2.21 1.30; Ir 4.09 2.21 -1.30; Ir 4.09 2.21 1.30; Ir 0.00 4.18 -2.42; Ir -4.09 2.21 -1.30; Ir 2.73 1.79 3.58; Ir -2.73 1.79 3.58; Ir -2.73 1.79 -3.58; Ir 2.73 1.79 -3.58; Ir -1.37 4.66 0.00; Ir 2.75 -0.67 4.76; Ir -2.75 -0.67 4.76; Ir 2.75 -0.67 -4.76; Ir -2.75 -0.67 -4.76; Ir -2.75 4.28 2.38; Ir -2.75 4.28 -2.38; Ir 4.03 -4.34 0.00; Ir 2.74 -4.74 -2.38; Ir 2.74 -4.74 2.38; Ir 4.07 -2.72 3.57; Ir 4.07 -2.72 -3.57; Ir -4.03 4.68 0.00; Ir 1.36 1.37 5.88; Ir -1.36 1.37 5.88; Ir 1.36 1.37 -5.89; Ir -1.36 1.37 -5.88; Ir 1.36 3.83 4.72; Ir -1.37 3.83 4.72; Ir 1.36 3.84 -4.72; Ir -1.37 3.83 -4.72; Ir 0.00 -3.14 5.89; Ir 0.00 -3.14 -5.89; Ir 2.72 -3.14 5.90; Ir 2.72 -3.14 -5.90; Ir -2.72 -3.14 5.89; Ir -2.72 -3.14 -5.90; Ir 1.36 -1.09 7.04; Ir -1.36 -1.09 7.04; Ir -1.36 -1.09 -7.04; Ir 1.36 -1.09 -7.04; Ir 4.08 1.38 -5.89; Ir 4.08 1.38 5.89; Ir -4.08 1.38 5.89; Ir -4.08 1.38 -5.89; Ir -4.08 3.84 4.71; Ir -4.08 3.84 -4.72; Ir 0.00 3.42 7.03; Ir 0.00 3.42 -7.03; Ir 4.08 -5.18 4.71; Ir 4.08 -5.18 -4.72; Ir -4.08 -1.09 7.03; Ir 4.08 -1.09 7.04; Ir 4.08 -1.08 -7.04; Ir -4.08 -1.08 -7.04; Ir 0.00 0.96 8.20; Ir 0.00 0.96 -8.20; Ir -2.72 3.42 7.04; Ir -2.72 3.42 -7.04; Ir -4.07 6.30 3.57; Ir -4.07 6.30 -3.57; Ir 2.72 0.96 -8.20; Ir 2.72 0.96 8.20; Ir -2.72 0.96 8.20; Ir -2.72 0.96 -8.20; Ir 1.36 -3.55 -8.20; Ir 1.36 -3.55 8.20; Ir -1.36 -3.55 8.20; Ir -1.36 -3.55 -8.20; Ir 2.72 -5.59 7.03; Ir 2.72 -5.59 -7.04; Ir 0.00 -1.49 9.34; Ir 0.00 -1.49 -9.34; Ir 4.08 -3.55 -8.21; Ir 4.08 -3.55 8.21; Ir 2.72 -1.49 9.34; Ir 2.72 -1.49 -9.34; Ir -2.72 -1.49 9.34; Ir -2.72 -1.49 -9.34; Ir -1.36 3.01 9.33; Ir 1.36 3.01 9.33; Ir 1.36 3.02 -9.33; Ir -1.36 3.02 -9.33; Ir -4.08 3.01 9.34; Ir -4.08 3.02 -9.34; Ir -1.36 0.56 10.55; Ir 1.36 0.56 10.55; Ir 1.36 0.56 -10.55; Ir -1.36 0.56 -10.55; Ir -4.08 5.47 8.21; Ir -4.08 5.47 -8.21; Ir 0.00 -3.95 10.54; Ir 0.00 -3.95 -10.55; Ir -4.08 0.56 -10.55; Ir 4.08 0.56 10.55; Ir -4.08 0.56 10.55; Ir 4.08 0.56 -10.55; Ir 2.72 -3.95 10.55; Ir 2.72 -3.95 -10.55; Ir 4.08 -6.00 9.34; Ir 4.08 -6.00 -9.34; Ir 1.36 -1.91 11.59; Ir -1.36 -1.91 11.59; Ir 1.36 -1.91 -11.59; Ir -1.36 -1.91 -11.59; Ir 0.00 2.60 11.59; Ir 0.00 2.60 -11.59; Ir -2.72 5.06 10.55; Ir -2.72 5.06 -10.55; Ir 2.72 2.60 11.59; Ir 2.72 2.60 -11.59; Ir -2.72 2.60 11.59; Ir -2.72 2.60 -11.59; Ir 4.08 -1.91 11.59; Ir 4.08 -1.91 -11.59; Ir -4.08 -1.91 11.59; Ir -4.08 -1.91 -11.59; Ir 0.00 0.12 12.88; Ir 2.72 0.12 12.88; Ir -2.72 0.12 12.88; Ir 1.36 -4.39 12.88; Ir -1.36 4.63 12.88; Ir 4.08 -4.39 12.88; Ir -4.08 4.63 12.88"}, "run_times": ["relaxations with the learned potential PET-MAD, which propose the guest's sites, 3 runs (108 to 154 atoms): 124 to 223 s each on 16 vCPUs (AMD EPYC, Intel Xeon).", "r²SCAN relaxation, 4 runs (108 to 109 atoms): 135 to 520 s each on 8 vCPUs (AMD EPYC).", "r²SCAN single point, with a search for lower electronic states, in the DFT code, 2 runs (108 atoms): 302 to 308 s each on 16 vCPUs (AMD EPYC).", "PBEsol stresses of the perfect crystal, for its lattice, in the DFT code (1 atoms): 5 s on 16 vCPUs (AMD EPYC).", "PBEsol single point, with a search for lower electronic states, in the DFT code, 2 runs (108 atoms): 139 to 169 s each on 8 vCPUs (AMD EPYC).", "RPBE stresses of the perfect crystal, for its lattice, in the DFT code (1 atoms): 5 s on 16 vCPUs (AMD EPYC).", "RPBE single point, with a search for lower electronic states, in the DFT code, 2 runs (108 atoms): 145 to 184 s each on 8 vCPUs (AMD EPYC).", "r²SCAN relaxation (154 atoms): 15 s on one H100.", "r²SCAN relaxation, 10 runs (154 to 155 atoms): 13 to 24 s each on one H200.", "r²SCAN single point, with a search for lower electronic states, in the DFT code (154 atoms): 69 s on one H100.", "r²SCAN single point, with a search for lower electronic states, in the DFT code, 7 runs (154 to 155 atoms): 69 to 122 s each on one H200.", "PBEsol single point, with a search for lower electronic states, in the DFT code, 3 runs (154 atoms): 32 to 40 s each on one H200.", "PBEsol single point, with a search for lower electronic states, in the DFT code (154 atoms): 652 s on 16 vCPUs (AMD EPYC).", "RPBE single point, with a search for lower electronic states, in the DFT code, 3 runs (154 atoms): 28 to 35 s each on one H200.", "RPBE single point, with a search for lower electronic states, in the DFT code (154 atoms): 777 s on 16 vCPUs (AMD EPYC)."]}